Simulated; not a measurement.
{"property": "nucleation of a metal on a surface: a small cluster, flat against heaped", "metal": "Rh", "atoms": 4, "substrate": "bare θ-TaN(0001), ending in Ta", "series": ["Rh clusters on bare θ-TaN(0001), ending in Ta, by the number of atoms", "Clusters of 4 atoms on bare θ-TaN(0001), ending in Ta, by the metal", "Clusters of 4 Rh atoms, by the substrate"], "slab": "The slab was cut from the bulk crystal, with 7 atomic layers, and Ta outermost on both sides. The lowest 3 are held at the bulk's places. Its cell has 84 atoms. θ-TaN has the structure of WC, and isn't the usual hexagonal phase, ε. Barrier films are mostly cubic or amorphous.", "method": "Plane-wave PAW DFT, with a dipole correction, a 3×3 k-mesh and 0.15 eV of Gaussian smearing, from which the energies are extrapolated to none. PBEsol (cutoff 510 eV) chose the structures. r²SCAN+rVV10 (510 eV) and RPBE (510 eV) relaxed those again wherever they give a value, with no wider search. All are on r²SCAN+rVV10's lattice. In the DFT code each final energy had a search for lower electronic states with collinear spins, which doesn't try every magnetic order. There is no spin–orbit, zero-point or thermal term, and no vibrations were calculated. The free atom is in each method's lowest state, which needn't be the real atom's.", "search": "The learned potentials PET-MAD-S v1.6.0 and PET-OMat-S v1.0.0 (with D3) and a third one relaxed 450 random, grown and altered starts, and any that split or came within 4.3 Å of its periodic image was dropped. PBEsol at 450 eV on a 2×2 k-mesh shifted off Γ began to relax 17 of their low structures, and went on with 5, of which 2 had the full settings. A potential also chose some of the relaxations' steps, but every structure here ends on DFT's own forces (at most 0.06 eV/Å, or 0.08 in the other relaxed methods).", "definitions": "A cluster is heaped if an atom sits on top of others, or stands over 1.2 Å above one and clearly further from the slab, so an upright one counts. Any other is called flat, and can be tilted, puckered or even three-dimensional. Either may be a saddle. One under which a bond of the slab has parted counts apart, as reacted. Reactions, alloying and defects weren't searched for. But for their difference, the energies are of the lower of flat and heaped, and a positive binding is a gain.", "known_errors": "This method missed our own marks against measurements. In r²SCAN+rVV10, dimers' binding on metals had a median error of 47% (0.09 eV; always guessing the measured median gives 34%), too strong in 6 of 14, with the right sign in 10 of 11 changes over 0.1 eV. Lone atoms' binding, nearly all on metals, had a median error of 26% (0.53 eV; always guessing the measured median gives 15%), too strong in 21 of 26, with the right sign in 48 of 62 changes over 0.1 eV. Whether the flat cluster of six is the lower gave the observed wetting in 50 of 59 pairs, and wrongly said 'wets' in 9 and 'does not wet' in 0, while guessing that metals alone are wetted gets 50. No nitride, silica or passivated face was among these. A search of twice the effort from another seed, on 25 random pairs of this sort, ended over 0.1 eV lower for 8 of 129 structures and as much higher for 1 (by at most 1.2 eV, or 11% of that one's binding against free atoms). It found 6 forms that the first hadn't, and missed 3. With a denser mesh (and a metal one layer thicker) or a wider sheet, the binding per atom of 12 clusters of four against free atoms moved by at most 0.09 eV (2%). Heaped less flat moved by at most 0.11 eV (10% of its mean size), but for one case whose new search missed the lowest heap, by 2.0 eV.", "doubts": ["Some of these results are doubtful; see the notes after them."], "energies_eV": {"heaped less flat, for the whole cluster (positive if flat is lower)": {"PBEsol": 3.73, "r²SCAN+rVV10": 3.92, "RPBE": 3.58}, "binding per atom, against lone adatoms": {"PBEsol": -0.03, "r²SCAN+rVV10": -0.04, "RPBE": -0.13}, "binding of the last atom, against a lone adatom": {"PBEsol": -0.06, "r²SCAN+rVV10": -0.06, "RPBE": -0.19}, "energy per atom over the bulk metal": {"PBEsol": -0.83, "r²SCAN+rVV10": -0.92, "RPBE": -1.09}, "binding per atom, against free atoms": {"PBEsol": 7.5, "r²SCAN+rVV10": 6.71, "RPBE": 6.07}, "binding against two clusters, of 2 and 2 atoms": {"PBEsol": 0.09, "r²SCAN+rVV10": 0.08, "RPBE": -0.08}}, "agreement_on_the_sign": {"heaped less flat, for the whole cluster (positive if flat is lower)": "all 3 methods agree", "binding per atom, against lone adatoms": "too close to tell, as a value is within 0.04 eV of zero"}, "structures_in_PBEsol": {"surface_cell_ang": [[10.15, 0.0], [-5.07, 8.79]], "flat": {"shape": "a line", "raised_atoms": 0, "distances_between_neighbours_ang": [2.87, 2.91, 2.91], "each_atom's_nearest_in_the_slab_ang": ["Ta 2.47, Ta 2.54, Ta 2.55", "Ta 2.46, Ta 2.56, Ta 2.57", "Ta 2.46, Ta 2.56, Ta 2.57", "Ta 2.47, Ta 2.54, Ta 2.55"], "heights_over_the_clean_slab's_highest_atom_but_H_ang": [1.88, 1.9, 1.9, 1.88], "largest_move_of_a_slab_atom_but_H_ang": 0.06, "bader_charge_e": -3.07, "atoms'_Hirshfeld_moments_muB": [0.0, 0.0, 0.0, 0.0], "moment_of_the_cell_muB": 0.0, "work_function_eV": 4.15, "binding_within_the_cluster_lifted_off_and_frozen_eV": 5.45, "binding_of_that_frozen_cluster_to_the_slab_eV": 24.56, "distance_to_its_periodic_image_ang": 5.1, "atoms_from_its_middle_ang": ["Rh 0.01 -4.35 -0.01", "Rh -0.01 -1.44 0.01", "Rh -0.01 1.44 0.01", "Rh 0.01 4.35 -0.01"], "nearest_slab_atoms_ang": ["Ta 1.62 -1.46 -1.84", "Ta 1.62 1.46 -1.84", "Ta 1.64 4.39 -1.87", "Ta 1.64 -4.39 -1.87", "Ta -0.96 2.92 -1.87", "Ta -0.96 -2.92 -1.87", "Ta -0.92 -5.84 -1.85", "Ta -0.92 5.84 -1.86", "Ta -0.99 0.00 -1.87", "N -0.07 -4.40 -3.33", "N -0.07 4.40 -3.33", "N -0.09 -1.46 -3.34", "N -0.09 1.46 -3.34"]}, "heaped": {"shape": "three-dimensional", "raised_atoms": 1, "distances_between_neighbours_ang": [2.53, 2.53, 2.53, 2.71, 2.71, 2.71], "each_atom's_nearest_in_the_slab_ang": ["Ta 2.52, Ta 2.52, Ta 2.63", "Ta 2.52, Ta 2.52, Ta 2.63", "Ta 4.26", "Ta 2.52, Ta 2.52, Ta 2.63"], "heights_over_the_clean_slab's_highest_atom_but_H_ang": [1.92, 1.92, 3.91, 1.92], "largest_move_of_a_slab_atom_but_H_ang": 0.04, "bader_charge_e": -2.06, "atoms'_Hirshfeld_moments_muB": [0.0, 0.0, 0.0, 0.0], "moment_of_the_cell_muB": 0.0, "work_function_eV": 4.56, "binding_within_the_cluster_lifted_off_and_frozen_eV": 11.54, "binding_of_that_frozen_cluster_to_the_slab_eV": 14.74, "distance_to_its_periodic_image_ang": 7.9, "atoms_from_its_middle_ang": ["Rh -0.78 -1.35 -0.50", "Rh -0.78 1.35 -0.50", "Rh 0.00 0.00 1.49", "Rh 1.56 0.00 -0.50"], "nearest_slab_atoms_ang": ["Ta 0.86 -1.49 -2.41", "Ta 0.86 1.49 -2.41", "Ta -1.72 0.00 -2.41", "Ta 3.40 0.00 -2.38", "Ta -1.70 2.95 -2.38", "Ta -1.70 -2.95 -2.38", "N 1.71 0.00 -3.87", "N -0.86 1.48 -3.87", "N -0.86 -1.48 -3.87"]}}, "lone_adatom": {"binding_against_the_free_atom_eV": {"PBEsol": 7.53, "r²SCAN+rVV10": 6.75, "RPBE": 6.2}, "in_PBEsol": {"each_atom's_nearest_in_the_slab_ang": ["Ta 2.50, Ta 2.51, Ta 2.51"], "heights_over_the_clean_slab's_highest_atom_but_H_ang": [1.85], "largest_move_of_a_slab_atom_but_H_ang": 0.03, "bader_charge_e": -0.83, "atoms'_Hirshfeld_moments_muB": [0.0], "moment_of_the_cell_muB": 0.0, "work_function_eV": 4.67}}, "free_atom's_unpaired_electrons": {"PBEsol": 3.0, "r²SCAN+rVV10": 3.0, "RPBE": 3.0}, "bulk_metal_cohesive_energy_eV": {"PBEsol": 6.67, "r²SCAN+rVV10": 5.79, "RPBE": 4.99}, "clean_slab_in_PBEsol": {"work_function_eV": 5.13}, "other_runs": "Those of the lone adatom, the clean slab and the other references are in this pair's record of two atoms, and each smaller cluster's in its own.", "notes_on_the_results": {"doubts": ["With 4 Rh a learned potential gave a lower structure that came too near its periodic image, such as an endless chain, so a larger cell may hold a lower and longer shape.", "The program questioned the state or energy of the flat cluster of 3 in r²SCAN+rVV10 (unconfirmed_state) and the clean slab in r²SCAN+rVV10 (lower_energy_magnetic_state, unconfirmed_state).", "The clean slab is magnetic in r²SCAN+rVV10, which may be an artefact, and the energies there include whatever of that magnetism the metal quenches."]}, "run_times": ["relaxations with a learned potential, and not DFT, 5 runs (88 atoms): 1 to 19 s each on one shared H100.", "search for a cluster's structures on the learned potential PET-MAD-S v1.6.0 (88 atoms): 362 s on 8 vCPUs (AMD EPYC).", "search for a cluster's structures on the learned potential PET-OMat-S v1.0.0 (88 atoms): 348 s on 8 vCPUs (AMD EPYC).", "PBEsol points of a first look at a cluster, in the DFT code, 8 runs (88 atoms): 274 to 364 s each on 8 vCPUs (AMD EPYC, Intel Xeon).", "PBEsol points of a first look at a cluster (first steps chosen on PET-MAD-S v1.6.0, corrected to them), in the DFT code, 3 runs (88 atoms): 277 to 358 s each on 8 vCPUs (AMD EPYC, Intel Xeon).", "PBEsol points of a first look at a cluster (first steps chosen on PET-OMat-S v1.0.0, corrected to them), in the DFT code, 6 runs (88 atoms): 283 to 426 s each on 8 vCPUs (AMD EPYC, Intel Xeon).", "PBEsol points that relax a cluster (first steps chosen on PET-MAD-S v1.6.0, corrected to them), in the DFT code (88 atoms): 271 s on 8 vCPUs (AMD EPYC).", "PBEsol points that relax a cluster (first steps chosen on PET-OMat-S v1.0.0, corrected to them), in the DFT code, 2 runs (88 atoms): 335 to 348 s each on 8 vCPUs (AMD EPYC).", "PBEsol points that relax a cluster, with the search for lower states (first steps chosen on PET-MAD-S v1.6.0, corrected to them), in the DFT code, 2 runs (88 atoms): 737 to 849 s each on 16 vCPUs (AMD EPYC).", "r²SCAN+rVV10 points that relax a cluster, with the search for lower states (first steps chosen on PET-MAD-S v1.6.0, corrected to them), in the DFT code, 2 runs (88 atoms): 3,366 to 5,551 s each on 16 vCPUs (AMD EPYC).", "RPBE points that relax a cluster, with the search for lower states (first steps chosen on PET-MAD-S v1.6.0, corrected to them), in the DFT code, 2 runs (88 atoms): 748 to 1,262 s each on 16 vCPUs (AMD EPYC).", "PBEsol single points of a cluster lifted off its slab, with the search for lower states, in the DFT code, 2 runs (4 atoms): 130 to 151 s each on 8 vCPUs (AMD EPYC)."]}